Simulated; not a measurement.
{"reaction": "Rh(acac)(cod) + Si2H6 → Rh(SiH3)2(acac)(cod)", "what": "Oxidative addition in the gas: the metal inserts into the Si–SiH3 bond of Si2H6.", "abbreviations": {"acac": "acetylacetonate, C5H7O2", "cod": "1,5-cyclooctadiene, C8H12"}, "about": "One reaction of two uncharged molecules in the gas. The first is a precursor for atomic layer or chemical vapour deposition, a fragment of one or the product of its earlier exchanges, and the other a co-reactant, etchant, by-product or radical that it may meet. Such reactions run where doses overlap, and are only analogues of those on a surface. The reaction was listed by rule, so the same pair may react faster in another way, and its molecules may never have been made. Each is taken as a monomer, though some, such as BH3 and many of Al's, dimerise. Formulas show which atoms are joined, and no multiple bonds.", "method": {"program": "PySCF 2.15.1, in Gaussian basis sets with density fitting. Elements beyond Kr have scalar-relativistic core potentials, and lighter ones no relativity.", "search": "The learned potential OrbMol-v2 searched each molecule's shapes, conformers and spins. It sought the path from random guesses with the bonds half made, and by drawing the free molecules together, and followed each saddle down on both sides. Isomers of one complex are taken to interconvert freely.", "structures": "The lowest few forms of each molecule and the lowest path's saddles were relaxed in ωB97X-D3(BJ), in def2-TZVP with def2-SVP on C and H. So were that path's intermediates, and the reactants' complex and the deepest one where the potential binds them by over 34 kJ/mol, in one whole spin. That functional also gave the harmonic vibrations (by finite differences), the dipoles, the Mayer bond orders and the Hirshfeld charges, whose free atoms are spherical, spin-restricted Hartree–Fock ones.", "energies": "Single points on those structures in def2-TZVPD, with no counterpoise correction. ωB97M-V is the main method, and each molecule has the spin that is lowest in it. Open shells are unrestricted, and so is a singlet saddle, pair's complex or molecule with a partly filled d shell, where ωB97X-D3(BJ) finds that lower. Those states were tested for stability only in that functional, from which the others start. The d⁰ molecules of Cr, Ru and Os were tested too, unless a doubt says otherwise, but are taken as open shells only where all four functionals prefer that by 8 kJ/mol or more, since exact exchange favours it. Other singlet molecules are restricted and untested. r²SCAN has no exact exchange, and usually puts barriers too low. Spin–orbit coupling is left out, but for the levels of free O, OH and halogen atoms, which are from separate first-order PBE0 runs in our DFT code.", "thermal_terms": "Ideal gases at 1 bar, of rigid rotors with unscaled harmonic vibrations, each in one conformer. The entropy of modes under about 100 cm⁻¹ is damped by Grimme's formula. All the methods share these terms.", "rates": "Transition-state theory from the free reactants over each saddle, with Eckart's tunnelling. That is in series with their meeting, as hard spheres 5 Å across, and with the products' parting, by detailed balance with such a meeting (or for a single product, with its falling apart at kT/h). They're forward rates, in the limit of high pressure, with any complex in a steady state. An error of 10 kJ/mol changes one eightfold at 300 °C. The shared entropies' error can be tenfold too, and isn't in the spread."}, "known_errors": ["Against measurements on small molecules, ωB97M-V missed three of our five marks. Its reaction enthalpies are off by 7 kJ/mol on average (8%) in 27 cases with no transition metal, which passed, and by 20 (24%) in 14 with one, which missed. Its 16 rates of abstraction are off threefold on average, which passed. Its 12 other rates are off twentyfold, and their changes between like cases by 106%, which missed. The worst are its only two of transition metals: Ti(NMe2)4 with NH3 is ten million times too slow, for no known reason, and Fe(CO)4 with H2, which changes spin, 20,000 times too fast. Its 20 activation energies are off by 7 kJ/mol (42%), which missed. In that order CCSD(T), which lacks that Ti case, is off by 6%, 16%, elevenfold, eightfold and 21%. Four more cases have no calculated rate. Nearly all the rates are of silanes and germanes, and none is of Mo, W, Ru, Rh or Ir, nor of an exchange between centres, a silylation, an addition to an oxo or a transfer of O.", "In 47 random cases with a rate, most of them small, a separate search from other random starts gave one over ten times higher in 1 (2%), by 300,000 times, and over ten times lower in 2.", "DFT refines only the potential's lowest saddle for a stage, unless that fails. "], "molecules": {"Rh(acac)(cod)": {"spin": "singlet", "charges_e": ["Rh +0.34"], "dipole_D": 0.47, "symmetry_number": 2}, "Si2H6": {"spin": "singlet", "reacting_bonds": ["Si–Si 2.33 Å, order 0.95"], "charges_e": ["Si +0.20"], "dipole_D": 0.0, "symmetry_number": 6}, "Rh(SiH3)2(acac)(cod)": {"spin": "singlet", "reacting_bonds": ["Rh–Si 2.30 Å, order 0.89", "Rh–Si 2.33 Å, order 0.90"], "charges_e": ["Rh +0.28"], "dipole_D": 3.73, "symmetry_number": 1}}, "the_parted_bond_in_the_product": "Si–Si 2.94 Å, order 0.15", "reaction_enthalpy_at_298_K_kJ_mol": {"ωB97M-V": -43.2, "PW6B95-D3(BJ)": -33.7, "PBE0-D3(BJ)": -26.8, "r²SCAN-D4": -34.5, "range": "16.4 kJ/mol, 47% of their mean size", "signs": "agree"}, "of_which_zero_point_kJ_mol": 9.6, "reaction_entropy_at_298_K_J_mol_K": -169.9, "ωB97M-V_reaction_free_energy_at_1_bar_kJ_mol": {"100 °C": 20.6, "200 °C": 38.0, "300 °C": 55.3, "400 °C": 72.5}, "paths": [{"whole_spin": "singlet", "tries": 208, "path": "The lowest found. A lower one may exist.", "stages": [{"saddle_between": "the reactants' complex and the product, by descents on the potential, whose saddle is like this one", "imaginary_mode_cm-1": "134i", "enthalpy_over_the_free_reactants_at_298_K_kJ_mol": {"ωB97M-V": 42.2, "PW6B95-D3(BJ)": 35.5, "PBE0-D3(BJ)": 42.7, "r²SCAN-D4": 42.1, "range": "7.2 kJ/mol, 18% of their mean size", "signs": "agree"}, "of_which_zero_point_kJ_mol": 7.9, "entropy_at_298_K_J_mol_K": -181.0, "parting": ["Si–Si 2.38 Å, order 0.84"], "forming": ["Rh–Si 2.76 Å, order 0.26", "Rh–Si 2.92 Å, order 0.18"], "charge_on_the_first_reactants_atoms_e": 0.13, "structure_Å": "Rh 0.00 0.00 0.00; C 1.69 0.42 -3.98; H 1.82 -0.24 -4.85; H 2.66 0.81 -3.66; H 1.07 1.29 -4.28; C 1.01 -0.27 -2.82; O 0.85 0.48 -1.80; C 0.65 -1.62 -2.94; H 0.89 -2.11 -3.89; C 0.03 -2.40 -1.95; C -0.27 -3.85 -2.24; H -1.37 -3.98 -2.28; H 0.17 -4.20 -3.19; H 0.10 -4.47 -1.41; O -0.34 -1.99 -0.81; C 1.81 0.48 0.89; H 2.58 0.32 0.12; C 1.02 1.65 0.76; H 1.27 2.31 -0.08; C 0.33 2.34 1.92; H 1.06 2.86 2.56; H -0.32 3.12 1.51; C -0.52 1.36 2.75; H 0.05 0.99 3.62; H -1.40 1.88 3.16; C -1.00 0.17 1.92; H -2.07 0.14 1.73; C -0.32 -1.05 1.82; H -0.91 -1.92 1.53; C 1.03 -1.36 2.43; H 1.40 -2.27 1.93; H 0.92 -1.61 3.50; C 2.05 -0.23 2.22; H 3.07 -0.65 2.23; H 2.01 0.50 3.04; Si -1.90 1.81 -0.86; H -0.65 2.49 -1.25; H -2.43 2.38 0.41; H -2.87 2.22 -1.92; Si -2.70 -0.43 -1.01; H -4.11 0.06 -1.01; H -2.66 -1.44 0.07; H -2.45 -1.02 -2.35"}]}], "rates": {"°C": [100, 200, 300, 400], "log10_rate_constant_cm3_per_molecule_and_s": {"ωB97M-V": [-21.8, -20.4, -19.5, -18.8], "PW6B95-D3(BJ)": [-20.9, -19.7, -18.9, -18.3], "PBE0-D3(BJ)": [-21.9, -20.5, -19.5, -18.9], "r²SCAN-D4": [-21.8, -20.4, -19.5, -18.8], "range": [1.0, 0.8, 0.6, 0.6]}, "ωB97M-V_log10_chance_per_collision": [-12.3, -11.0, -10.1, -9.4], "ωB97M-V_limited_at_300_°C_by": "a saddle", "ωB97M-V_tunnelling_factor_at_the_highest_saddle": [1.0, 1.0, 1.0, 1.0]}, "doubts": ["A single product has to lose its energy in collisions, so at a reactor's low pressure the rate can be far lower, or the product may fall apart in another way."], "run_times": ["search over shapes, conformers and spins, with the learned potential OrbMol-v2, 2 runs (35 to 43 atoms): 163 to 359 s each on 16 vCPUs (AMD EPYC).", "ωB97X-D3(BJ) relaxations and vibrations, and single points in four functionals, in PySCF (35 atoms): 6,096 s on 16 vCPUs (AMD EPYC).", "search over shapes, conformers and spins, with the learned potential OrbMol-v2 (8 atoms): 16 s on 4 vCPUs (Intel Xeon).", "ωB97X-D3(BJ) relaxations and vibrations, and single points in four functionals, in PySCF (8 atoms): 60 s on 4 vCPUs (AMD EPYC).", "ωB97X-D3(BJ) relaxations and vibrations, and single points in four functionals, in PySCF (43 atoms): 11,186 s on 32 vCPUs (AMD EPYC).", "search for a reaction's path, with the learned potential OrbMol-v2 (43 atoms): 2,548 s on 16 vCPUs (AMD EPYC).", "ωB97X-D3(BJ) saddle search and vibrations, and single points in four functionals, in PySCF (43 atoms): 8,365 s on 32 vCPUs (AMD EPYC).", "search for a reaction's path, with the learned potential OrbMol-v2 (43 atoms): 1,801 s on 32 vCPUs (AMD EPYC)."]}